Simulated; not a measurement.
{"formula": "Y2Sn3", "space_group": "P-1", "property": "plasma frequency and Fermi velocity", "method": {"name": "r²SCAN", "program": "The DFT code and BoltzTraP2 26.3.1", "known_error": "In our tests on 28 metals, its plasma frequencies missed the measured ones by 13% in the median and were mostly too high, most of all in the magnets Fe and FeSn, at 1.7 and 2.6 times the measured."}, "notes": ["BoltzTraP2 interpolated the bands from 4804 irreducible k-points. The sums over the Fermi surface are at 300 K, without spin–orbit coupling. The plasma frequency is Drude's, unscreened. All electrons are taken to have one mean free path λ, which isn't calculated. Correlations that make electrons heavier are left out."], "values": {"plasma_frequency_eV": 2.39, "rms_fermi_velocity_1e5_m_per_s": 3.49, "resistivity_times_mean_free_path_1e-16_ohm_m2": 32.8, "lowest_plasma_frequency_eV": 2.14, "highest_plasma_frequency_eV": 2.73, "resistivity_times_mean_free_path_along_best_axis_1e-16_ohm_m2": 26.6, "resistivity_times_mean_free_path_along_worst_axis_1e-16_ohm_m2": 37.9}, "structure": {"cell": {"a": 6.281, "b": 8.38, "c": 10.979, "alpha": 107.74, "beta": 96.97, "gamma": 100.6}, "sites": [["Y", "2i", 0.0382, 0.2474, 0.4365], ["Y", "2i", 0.1283, 0.2497, 0.8851], ["Y", "2i", 0.3317, 0.5329, 0.2474], ["Y", "2i", 0.4451, 0.0732, 0.1628], ["Sn", "2i", 0.0434, 0.852, 0.8816], ["Sn", "2i", 0.1736, 0.5284, 0.7222], ["Sn", "2i", 0.2198, 0.9066, 0.3618], ["Sn", "2i", 0.3217, 0.1034, 0.6405], ["Sn", "2i", 0.3554, 0.6647, 0.0037], ["Sn", "2i", 0.4392, 0.6688, 0.5551]], "relaxed_in": "r²SCAN", "starting_structure": "a guess, made by putting other elements into another crystal's structure, and relaxing or resizing it with learned potentials"}, "ground_state": {"method": "r²SCAN", "program": "dft", "energy_above_hull_meV_per_atom": 34, "magnetic_order": "none"}, "notes_on_the_results": {"notes": ["The plasma frequency is 2.73 eV at 15° from [1−10], 2.27 at 5° from [111] and 2.14 at 29° from [10−1], with a root mean square of 2.39. On their own k-mesh, these sums have 0.48 states per eV and atom at the Fermi level.", "The resistivity times λ is 26.6 × 10⁻¹⁶ Ω m² at 19° from b, 36.3 at 17° from [111] and 37.9 at 13° from [10−1], with a harmonic mean of 32.8."]}, "run_times": {"this_property": ["r²SCAN single point with band energies, 13 runs (20 atoms, 96 k-points): from 31 s (bands at 218 k-points) to 4.0 min (bands at 1,201 k-points) on 16 vCPUs, summing to 23 min.", "BoltzTraP2, band interpolation and Boltzmann transport, 4 runs (20 atoms, 7 bands): from 3 s (82 irreducible k-points) to 13 s (1,618 irreducible k-points) on 4 vCPUs (AMD EPYC), summing to 23 s.", "BoltzTraP2, band interpolation and Boltzmann transport (20 atoms, 7 bands, 4,804 irreducible k-points): 45 s on 32 vCPUs (Intel Xeon).", "Together these used 6.4 vCPU-hours."]}}